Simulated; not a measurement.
{"formula": "Zr6VTe2", "space_group": "P-62m", "property": "magnetocrystalline anisotropy and orbital moments", "method": {"name": "r²SCAN with spin–orbit coupling, in the projected form, by second variation, summed by tetrahedra", "program": "dft", "known_error": "On 20 ferromagnetic metals in our tests, given their measured structures and orders, it had the measured easy direction for 16 and the anisotropy constant within a factor of two for 10, but another order can reverse its sign. r²SCAN has no unique form for spins that can tilt. On 60 random magnets with small cells, in the DFT code but with smearing, older PAW data and coarser k-meshes, the spin–orbit part in its multicollinear form, which we trust less, differed from the projected form's by a median of 21%, and had the other sign for 6. In the projected form, second variation came within 10% of self-consistent runs for 56 of the 58 of those that had both."}, "notes": ["The anisotropy is for 0 K, and includes the dipolar energy. We haven't tested the orbital moments against measurements.", "An element's sites are numbered as they come in the structure."], "caution": "The crystal's structure or ground state is in some doubt; see the notes after the results.", "values": {"anisotropy_constant_MJ_per_m3": 0.21, "anisotropy_energy_meV_per_magnetic_atom": 0.26, "easy_axis": "c", "direction_is_clear_of_the_k_point_error": true, "orbital_moments_μB": {"spins along c": {"Zr1": -0.003, "V": -0.033}, "spins along a": {"Zr1": -0.004, "V": -0.034}}}, "structure": {"cell": {"a": 7.776, "c": 3.755}, "sites": [["Zr", "3f", 0.4081, 0, 0], ["Zr", "3g", 0.7554, 0, 0.5], ["V", "1a", 0, 0, 0], ["Te", "2d", "1/3", "2/3", 0.5]], "relaxed_in": "r²SCAN", "starting_structure": "a guess, made by putting other elements into another crystal's structure, and relaxing or resizing it with learned potentials"}, "ground_state": {"method": "r²SCAN", "program": "dft", "energy_above_hull_meV_per_atom": 15, "magnetic_order": "antiferromagnetic"}, "notes_on_the_results": {"notes": ["In the calculated order, spins are opposed in all of the V–V pairs at 3.75 Å. The real crystal's pattern can be another.", "Spin–orbit coupling is added to the collinear state by second variation. In r²SCAN the spin moments within atomic spheres are V ±1.47 μB.", "The easy axis is c. Spins at right angles to it, along a, cost 0.259 meV per magnetic atom more, so K = 0.211 MJ/m³, to within about 0.019 from the k-points and how they are summed.", "In meV per magnetic atom, the energy along a less that along c is made of +0.220 from spin–orbit coupling in second variation with smearing, +0.047 from removing the smearing and −0.008 from the dipolar fields between the atoms (without a sample's shape). Half the change in each element's spin–orbit energy is Zr +0.270, V −0.012, Te −0.036. That splits what two elements cause together equally between them, and would add up to the first part if second order were exact.", "Orbital moments are means over a site's atoms, projected on orthogonalised (Löwdin) atomic orbitals, in second variation, and positive where parallel to the atom's spin.", "The dipolar part is summed over the spin density of the run without spin–orbit coupling. It leaves out each atom's field on itself, taking an atom to be all the points that lie nearest to it. With touching spheres as the atoms, it would be −0.009 meV per magnetic atom, in place of −0.008.", "In its projected form, r²SCAN sees the spin density only along the direction that is being tested, so a tilt of the spins away from that direction has no exchange field.", "The finest k-mesh has 1,000 points. The directions' energies are summed on it by tetrahedra, which have no smearing but converge more slowly with the k-mesh. The density, the spin and orbital moments and the elements' shares have a Gaussian smearing of 0.1 eV. The PAW data and the cutoff, of 429 eV, are the defaults of the DFT code.", "The remaining notes are on the crystal's structure and ground state.", "Only some starts reach its moments, and DFT often gives such a metal moments that the real one lacks, so this one's may not be real."]}, "run_times": {"this_property": ["r²SCAN single point (18 atoms, 5×5×5 k-mesh, spin-polarised): 67 s on 8 vCPUs (Intel Xeon).", "NumPy and SciPy, dipolar sum over the spin density: 16 s on 8 vCPUs (Intel Xeon).", "r²SCAN single point with force-theorem magnetic anisotropy, continued from the converged state (18 atoms, 5×5×5 k-mesh, 10×10×10 k-mesh for the non-self-consistent bands, spin-polarised): 8.2 min on 8 vCPUs (Intel Xeon).", "Together these used 76 vCPU-minutes."]}}